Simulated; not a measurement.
{"formula": "FrTlH", "space_group": "R-3m", "property": "Bader charges", "method": {"name": "r²SCAN+rVV10, with Bader's analysis of the density", "program": "our DFT code", "known_error": "In our tests on over 100 crystals, our DFT code's and VASP's mean charges of an element differed by 0.01 e in the median, and by about 0.3 e at most, in perchlorates, where our DFT code's match a calculation with all the electrons."}, "notes": ["A Bader charge is not an oxidation state: in a salt it's usually smaller, and in an alloy it also counts how the atoms share the space.", "Our own script averages the atoms' charges, and gives any maximum of the density on a bond between two like atoms of a non-metal or metalloid to those atoms.", "Electrons between the atoms, as in an electride, count as an atom's unless the density has a maximum there.", "The values leave out spin–orbit coupling.", "The remaining notes are on the crystal's structure and ground state.", "Nearly all the compounds of Fr from which the hull is built are copies of like elements' compounds, so a missing competing phase is likelier than usual.", "The ground state's two gaps alone don't show whether spin–orbit coupling has inverted the bands."], "caution": "The crystal's structure or ground state is in some doubt; see the notes after the results.", "values": {"mean_charges_e": {"Fr": 0.72, "Tl": -0.18, "H": -0.54}, "mean_basin_volumes_Å3": {"Fr": 44.9, "Tl": 35.7, "H": 14.0}}, "structure": {"cell": {"a": 5.427, "c": 23.309}, "sites": [["Fr", "6c", 0, 0, 0.1025], ["Tl", "6c", 0, 0, 0.3273], ["H", "6c", 0, 0, 0.2412]], "relaxed_in": "r²SCAN+rVV10", "starting_structure": "a guess, made by putting other elements into another crystal's structure, with its cell estimated from like compounds, by learned potentials and a fit to DFT's volumes"}, "ground_state": {"method": "r²SCAN+rVV10", "program": "our DFT code", "energy_above_hull_meV_per_atom": 0, "magnetic_order": "none"}, "notes_on_the_results": {"notes": ["The basins leave out 5% of the cell, where the density is under 0.001 electrons per bohr³.", "The remaining notes are on the crystal's structure and ground state.", "The ground state's bands, in r²SCAN+rVV10, touch or overlap only slightly, and that functional can close a real gap."]}, "run_times": {"this_property": ["Our DFT code, r²SCAN+rVV10 single point with Bader charges (6 atoms, 500 k-points): 27 s on 4 vCPUs (Intel Xeon)."]}}